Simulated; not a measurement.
{"property": "how strain changes a point defect's energies", "host": "β-Si3N4", "formula": "Si3N4", "defect": "C on a site of Si paired with O on a site of N", "symbol": "C_Si–O_N", "method": "Plane-wave PAW DFT, in a supercell of 168 sites with one k-point away from Γ, Gaussian smearing of 0.01 eV and no symmetry, at 0 K and without vibrations, dispersion or spin–orbit coupling. Each charge starts from its own lowest site, structure and spin, which a search of many sites, rebonded shapes and random moves had found in r²SCAN and HSE06, without strain and with an older build. HSE06 relaxed the atoms to 0.005 eV/Å without strain, and to 0.01 at each strain of the series. DD-r²SCAN and r²SCAN each moved the atoms again, without strain. Each method has its own lattice and elastic constants, and its cutoff's middle is 510 eV in HSE06, 570 eV in DD-r²SCAN and 570 eV in r²SCAN. DD-r²SCAN is a dielectric-dependent global hybrid on r²SCAN, whose 24.8% of exact exchange is the inverse of r²SCAN's optical permittivity. Each relaxed cell was searched for lower electronic states, with an open shell's net spin held. A strained one starts from the unstrained structure and magnetic order, so another form may come lower under strain. Dipoles come from the stress less the perfect supercell's, averaged over the defect's own symmetry. Charged formation energies have Kumagai and Oba's correction, with r²SCAN's static permittivity and its slope in the strain. Their dipoles take the band edge's own slope, in place of the program's estimated offset.", "known_error": "Against measurements, and as a share of their mean size, HSE06 missed the volumes of 12 dopants in Si, Ge, GaAs and diamond by 20% on average, the pressure shifts of 16 levels in Si, Ge, GaAs and InP by 19%, and the traceless dipoles of 6 defects in Si and diamond by 26%, with every clear sign right. Most of those levels' shifts are largely the band's own. No other host was checked, and so no oxide or nitride.", "definitions": "Strain and stress are positive in tension. The conventional cell's a lies along x and its b in the plane of x and y, and tensors are listed as xx, yy, zz, yz, xz and xy. The elastic dipole is minus the formation energy's slope in the strain, with the atoms' chemical potentials fixed. The relaxation volume is that energy's slope in the pressure, where 1 Å³ is 6.24 meV/GPa. It's the crystal's change of volume at a fixed number of sites. An atom's listed neighbours are only its nearest, and may leave out bonds that are over about a tenth longer. A charged defect's values depend on where its electrons go, and have the Fermi level tied to the valence band's top unless they name the conduction band. Where a strain splits either edge, dipoles and slopes take its mean, while the series takes the highest valence state and the lowest conduction one. Under biaxial strain the crystal is a film on the named plane with a free face, and under uniaxial stress a bar along the named direction with free sides, both by linear elasticity. Slopes are for the printed orientation under each equivalent plane or direction. The series takes at each sign the one that lowers the energy most, as if the defect could turn. Each charge is oriented and turned by itself, so the difference of two charges' printed slopes needn't be a level's. The values hold only for the printed form and its copies under the host's symmetry. Any form on an unlike site or along an unlike bond wasn't strained, though it can lie close in energy and have slopes of the other sign.", "notes": ["By the search it can also take the charge -7, -3 and -2, at which it wasn't strained.", "All the methods share a supercell and k-point that needn't have the host's symmetry. Where an unpaired electron has nearly equal orbitals to choose from, that can pick one or turn the dipole."], "host_crystal": {"space_group": "P6_3/m", "a_b_c_Å": {"HSE06": [7.598, 7.598, 2.903], "DD-r²SCAN": [7.566, 7.566, 2.892], "r²SCAN": [7.605, 7.605, 2.906]}, "volume_per_atom_Å3": {"HSE06": 10.36, "DD-r²SCAN": 10.24, "r²SCAN": 10.4}, "bulk_modulus_GPa": {"HSE06": 257, "DD-r²SCAN": 269, "r²SCAN": 254}, "elastic_constants_in_HSE06_GPa": {"C11": 439, "C12": 199, "C13": 116, "C33": 571, "C44": 109, "C66": 120}, "band_gap_eV": {"HSE06": 5.78, "DD-r²SCAN": 7.01, "r²SCAN": 4.99}, "gap_under_pressure_meV_per_GPa": {"HSE06": 13.8, "DD-r²SCAN": 14.1, "r²SCAN": 14.4}, "dipole_to_add_per_unit_charge_for_the_conduction_band_in_HSE06_eV": [-4.3, -4.3, 21.1, 0.0, 0.0, 0.0]}, "states": [{"charge": 1, "net_spin_μB": 0, "structure_in_HSE06": {"point_group_within_0.1_Å": "m", "in_words": "One C has 3 N at 1.37 to 1.40 Å, and lies 0.69 Å from a site of Si, which in the perfect crystal has 4 neighbours at a mean 1.73 Å. One O has 2 Si at 1.64 Å, and lies 0.22 Å from a site of N, which in the perfect crystal has 3 neighbours at a mean 1.73 Å. The host's other largest moves are N by 0.33 Å and N by 0.33 Å.", "nearest_atoms_Å": ["C -1.08 0.74 0.00", "O 1.08 -0.75 0.00", "N -1.84 -0.39 0.00", "N -0.72 1.32 -1.22", "N -0.73 1.32 1.22", "Si 0.74 -2.35 0.00", "Si 2.52 0.04 0.00"]}, "Bader_charges_and_volumes_in_HSE06": "C +1.45 e and 4.9 Å³; O -1.69 e and 13.2 Å³; the perfect host's N -2.39 e and 15.7 Å³; the perfect host's Si +3.19 e and 3.2 Å³", "elastic_dipole_eV": {"HSE06": [-1.7, -8.1, -20.7, 0.0, 0.0, -6.8], "DD-r²SCAN": [-2.1, -8.5, -21.6, 0.0, 0.0, -7.0], "r²SCAN": [-1.9, -8.0, -20.3, 0.0, 0.0, -6.7]}, "relaxation_volume_Å3": {"HSE06": -6.1, "DD-r²SCAN": -6.2, "r²SCAN": -6.1}, "relaxation_volume_with_the_Fermi_level_at_the_conduction_band_Å3": {"HSE06": -3.9, "DD-r²SCAN": -3.9, "r²SCAN": -3.8}, "slopes_of_the_formation_energy": {"meV_per_%_of_biaxial_strain": {"(0 0 1)": {"HSE06": 14, "DD-r²SCAN": 19, "r²SCAN": 18}}, "meV_per_%_of_strain_under_uniaxial_stress": {"[1 0 0]": {"HSE06": -42, "DD-r²SCAN": -40, "r²SCAN": -38}, "[1 1 0]": {"HSE06": 110, "DD-r²SCAN": 115, "r²SCAN": 110}, "[0 1 0]": {"HSE06": -57, "DD-r²SCAN": -58, "r²SCAN": -56}}}}, {"charge": 0, "net_spin_μB": 1, "structure_in_HSE06": {"point_group_within_0.04_Å": "m", "in_words": "One C lies between the sites, with 3 N at 1.43 to 1.46 Å. One O has 2 Si at 1.63 to 1.64 Å, and lies 0.23 Å from a site of N, which in the perfect crystal has 3 neighbours at a mean 1.73 Å. A site of Si, which in the perfect crystal has 4 neighbours at a mean 1.73 Å, is empty, with 3 N at 1.58 to 1.64 Å and 1 O at 1.96 Å from its middle. The largest moments, in μB, are 0.52 on C.", "nearest_atoms_Å": ["C 1.02 -0.66 0.00", "O -1.29 0.92 0.00", "N 1.64 0.63 0.00", "N 0.50 -1.17 -1.27", "N 0.50 -1.17 1.27", "Si -0.94 2.52 0.00", "Si -2.72 0.13 0.00"]}, "Bader_charges_and_volumes_in_HSE06": "C +1.03 e and 7.2 Å³; O -1.68 e and 13.3 Å³", "elastic_dipole_eV": {"HSE06": [-2.2, -6.8, -18.4, 0.0, 0.0, -7.7], "DD-r²SCAN": [-2.7, -6.9, -19.1, 0.0, 0.0, -7.6], "r²SCAN": [-2.5, -6.5, -18.0, 0.0, 0.0, -7.5]}, "relaxation_volume_Å3": {"HSE06": -5.5, "DD-r²SCAN": -5.5, "r²SCAN": -5.5}, "slopes_of_the_formation_energy": {"meV_per_%_of_biaxial_strain": {"(0 0 1)": {"HSE06": 15, "DD-r²SCAN": 19, "r²SCAN": 18}}, "meV_per_%_of_strain_under_uniaxial_stress": {"[1 0 0]": {"HSE06": -28, "DD-r²SCAN": -24, "r²SCAN": -23}, "[1 1 0]": {"HSE06": 115, "DD-r²SCAN": 114, "r²SCAN": 112}, "[0 1 0]": {"HSE06": -74, "DD-r²SCAN": -73, "r²SCAN": -73}}}}, {"charge": -1, "net_spin_μB": 0, "structure_in_HSE06": {"point_group_within_0.1_Å": "1", "in_words": "One C lies between the sites, with 3 N at 1.50 to 1.52 Å and 1 Si at 1.95 Å. One O has 2 Si at 1.62 to 1.64 Å, and lies 0.29 Å from a site of N, which in the perfect crystal has 3 neighbours at a mean 1.73 Å. A site of Si, which in the perfect crystal has 4 neighbours at a mean 1.73 Å, is empty, with 3 N at 1.59 to 1.62 Å and 1 O at 2.02 Å from its middle.", "nearest_atoms_Å": ["C 0.58 -0.34 -1.08", "O -0.76 0.45 1.39", "N 1.66 0.46 -0.42", "N -0.59 0.39 -1.65", "N 0.36 -1.70 -0.42", "Si 0.15 -0.07 2.62", "Si -2.27 1.07 1.21", "Si 0.32 -0.19 -3.00"]}, "Bader_charges_and_volumes_in_HSE06": "C +0.44 e and 6.4 Å³; O -1.68 e and 14.6 Å³", "elastic_dipole_eV": {"HSE06": [-7.3, -7.5, -2.2, 3.3, -6.5, -0.4], "DD-r²SCAN": [-7.5, -7.6, -2.5, 3.4, -6.6, -0.2], "r²SCAN": [-6.7, -6.7, -2.1, 3.1, -6.3, -0.2]}, "relaxation_volume_Å3": {"HSE06": -3.6, "DD-r²SCAN": -3.6, "r²SCAN": -3.3}, "relaxation_volume_with_the_Fermi_level_at_the_conduction_band_Å3": {"HSE06": -5.8, "DD-r²SCAN": -5.8, "r²SCAN": -5.6}, "slopes_of_the_formation_energy": {"meV_per_%_of_biaxial_strain": {"(0 0 1)": {"HSE06": 139, "DD-r²SCAN": 141, "r²SCAN": 125}}, "meV_per_%_of_strain_under_uniaxial_stress": {"[1 0 0]": {"HSE06": 39, "DD-r²SCAN": 40, "r²SCAN": 37}, "[1 1 0]": {"HSE06": 46, "DD-r²SCAN": 44, "r²SCAN": 39}, "[0 1 0]": {"HSE06": 35, "DD-r²SCAN": 38, "r²SCAN": 34}}}}], "levels": [{"transition": "(+1/0)", "above_the_valence_band_eV": {"HSE06": 3.25, "DD-r²SCAN": 3.7, "r²SCAN": 2.58}, "growth_of_its_distance_from_the_valence_band_meV_per_GPa": {"HSE06": 4, "DD-r²SCAN": 4, "r²SCAN": 4}, "growth_of_its_distance_from_the_conduction_band_meV_per_GPa": {"HSE06": 10, "DD-r²SCAN": 10, "r²SCAN": 10}}, {"transition": "(0/-1)", "notes": ["These charges' lowest forms are different centres, on unlike sites, along unlike axes or with their parts exchanged. So this level and its shifts hold only if the defect can move from one to the other."], "above_the_valence_band_eV": {"HSE06": 3.86, "DD-r²SCAN": 4.6, "r²SCAN": 3.31}, "growth_of_its_distance_from_the_valence_band_meV_per_GPa": {"HSE06": 12, "DD-r²SCAN": 12, "r²SCAN": 13}, "growth_of_its_distance_from_the_conduction_band_meV_per_GPa": {"HSE06": 2, "DD-r²SCAN": 2, "r²SCAN": 1}}], "agreement_of_the_methods": "Each of the defect's volumes and slopes has 3 methods. Of the 20 that aren't close to zero, they agree on every sign, and their range is a median 6% of the largest size. They agree on the order of the charges' volumes.", "series_in_HSE06": {"hydrostatic_pressure": {"volume_change_%": [-1.5, 0.0, 1.5], "pressure_GPa": [3.96, 0.0, -3.74], "band_gap_eV": [5.837, 5.784, 5.731], "charge_+1": {"change_in_formation_energy_meV": [-152, 0, 139], "the_same_at_the_conduction_band_meV": [-99, 0, 86], "mean_distance_from_C_to_its_3_nearest_N_Å": [1.382, 1.386, 1.391], "mean_distance_from_O_to_its_2_nearest_Si_Å": [1.637, 1.641, 1.645]}, "charge_0": {"change_in_formation_energy_meV": [-138, 0, 125], "mean_distance_from_C_to_its_3_nearest_N_Å": [1.446, 1.452, 1.458], "mean_distance_from_O_to_its_2_nearest_Si_Å": [1.63, 1.634, 1.638]}, "charge_-1": {"change_in_formation_energy_meV": [-93, 0, 80], "mean_distance_from_C_to_its_3_nearest_N_Å": [1.498, 1.507, 1.515], "mean_distance_from_O_to_its_2_nearest_Si_Å": [1.626, 1.631, 1.635]}, "(+1/0)_above_the_valence_band_eV": [3.267, 3.253, 3.239], "(0/-1)_between_different_centres_above_the_valence_band_eV": [3.909, 3.864, 3.819]}, "biaxial_strain_on_(0 0 1)": {"strain_%": [-2.0, -1.0, 0.0, 1.0, 2.0], "stress_GPa": [-12.24, -6.02, 0.0, 5.8, 11.34], "volume_change_per_unit_strain": 1.59, "band_gap_eV": [5.433, 5.61, 5.784, 5.918, 5.763], "rise_of_the_valence_top_beyond_its_mean_slope_meV": [2, 1, 0, 1, 4], "charge_+1": {"change_in_formation_energy_meV": [-80, -26, 0, -1, -27], "the_same_at_the_conduction_band_meV": [-431, -200, 0, 133, -48], "mean_distance_from_C_to_its_3_nearest_N_Å": [1.38, 1.383, 1.386, 1.39, 1.393], "mean_distance_from_O_to_its_2_nearest_Si_Å": [1.628, 1.635, 1.641, 1.647, 1.653]}, "charge_0": {"change_in_formation_energy_meV": [-89, -30, 0, 1, -26], "mean_distance_from_C_to_its_3_nearest_N_Å": [1.443, 1.448, 1.452, 1.456, 1.46], "mean_distance_from_O_to_its_2_nearest_Si_Å": [1.621, 1.627, 1.634, 1.641, 1.647]}, "charge_-1": {"change_in_formation_energy_meV": [-332, -152, 0, 127, 231], "mean_distance_from_C_to_its_3_nearest_N_Å": [1.484, 1.495, 1.507, 1.519, 1.531], "mean_distance_from_O_to_its_2_nearest_Si_Å": [1.62, 1.625, 1.631, 1.636, 1.642]}, "(+1/0)_above_the_valence_band_eV": [3.245, 3.25, 3.253, 3.255, 3.254], "(0/-1)_between_different_centres_above_the_valence_band_eV": [3.621, 3.742, 3.864, 3.99, 4.121]}, "uniaxial_stress_along_[1 0 0]_unless_another_is_named": {"strain_%": [-1.0, 0.0, 1.0], "stress_GPa": [-3.38, 0.0, 3.43], "volume_change_per_unit_strain": 0.46, "band_gap_eV": [5.732, 5.784, 5.831], "charge_+1": {"direction": ["[1 1 0]", null, "[0 1 0]"], "change_in_formation_energy_meV": [-107, 0, -61], "the_same_at_the_conduction_band_meV": [-159, 0, -14], "mean_distance_from_C_to_its_3_nearest_N_Å": [1.383, 1.386, 1.387], "mean_distance_from_O_to_its_2_nearest_Si_Å": [1.637, 1.641, 1.64]}, "charge_0": {"direction": ["[1 1 0]", null, "[0 1 0]"], "change_in_formation_energy_meV": [-113, 0, -79], "mean_distance_from_C_to_its_3_nearest_N_Å": [1.447, 1.452, 1.452], "mean_distance_from_O_to_its_2_nearest_Si_Å": [1.63, 1.634, 1.634]}, "charge_-1": {"direction": ["[1 1 0]", null, "[0 1 0]"], "change_in_formation_energy_meV": [-48, 0, 30], "mean_distance_from_C_to_its_3_nearest_N_Å": [1.503, 1.507, 1.51], "mean_distance_from_O_to_its_2_nearest_Si_Å": [1.631, 1.631, 1.633]}, "(+1/0)_above_the_valence_band_eV": [3.247, 3.253, 3.235], "(0/-1)_between_different_centres_above_the_valence_band_eV": [3.93, 3.864, 3.973]}}, "run_times": ["HSE06 relaxation and search for lower states of the perfect supercell, in the DFT code (168 atoms): 25 s on one H200.", "HSE06 relaxation and search for lower states, in the DFT code, 3 runs (168 atoms): 23 to 33 s each on one H100.", "HSE06 relaxations and searches for lower states under strain of the perfect supercell, in the DFT code, 3 runs (168 atoms): 36 to 72 s each on one H200.", "HSE06 relaxations and searches for lower states under strain of the perfect supercell, in the DFT code (168 atoms): 38 s on one H100.", "HSE06 relaxations and searches for lower states under strain, in the DFT code, 3 runs (168 atoms): 137 to 195 s each on one H100.", "DD-r²SCAN relaxation and search for lower states of the perfect supercell, in the DFT code (168 atoms): 33 s on one H100.", "DD-r²SCAN relaxation and search for lower states, in the DFT code, 3 runs (168 atoms): 32 to 47 s each on one H100.", "r²SCAN relaxation and search for lower states of the perfect supercell, in the DFT code (168 atoms): 95 s on 8 vCPUs (AMD EPYC).", "r²SCAN relaxation and search for lower states, in the DFT code, 3 runs (168 atoms): 123 to 313 s each on 8 vCPUs (Intel Xeon)."]}